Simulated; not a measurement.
{"formula": "Sc7Te", "space_group": "Cmcm", "property": "magnetic ground state among collinear orders", "method": {"name": "r²SCAN", "program": "dft", "known_error": "On metals with no moment on V to Ni or in an f shell in our tests, it told rightly whether a magnet has a net moment or is an antiferromagnet in 4 of 7, gave moments to 7 of 18 that have no magnetic order, and made weak magnets' moments several times too large. Its competing phases and elements may have used one too. Put on one zero, their energies agreed within 0.13 meV per atom in nine of ten, but about one magnetic run in fifty ended in another state."}, "notes": ["The moments are spins alone, and a site's is that within a sphere whose radius is about 0.4 of its atom's shortest bond.", "A label such as Sc1 counts that element's sites, in the structure's order.", "The values with spin–orbit coupling rest on a further run, with no atom moved and the spins started along c. All the others leave it out."], "caution": "Some of these results are doubtful; see the notes after them.", "values": {"magnetic_order": "antiferromagnetic", "kind_of_order_is_decided_in_this_method": false, "net_moment_μB_per_formula_unit": 0.0, "site_moments_μB": {"Sc1": [0.1, -0.1], "Sc2": [0.07, -0.07], "Sc3": [0.08, -0.08], "Sc4": [0.23, -0.23]}, "with_spin_orbit": {"sizes_of_spin_moments_μB": {"Sc": {"from": 0.04, "to": 0.19}}}, "without_it_on_the_same_k_points": {"sizes_of_spin_moments_μB": {"Sc": {"from": 0.04, "to": 0.19}}}, "list_of_orders": [{"order": "the ground state's order (spins opposed in all of the Sc4–Sc4 pairs at 4.01 Å)", "energy_meV_per_magnetic_atom": -2.6}, {"order": "spins opposed in half of the Sc1–Sc4 pairs at 3.36 Å, none of the Sc4–Sc4 pairs at 4.01 Å, all of the Sc1–Sc4 pairs at 5.52 Å and 1/4 of the Sc1–Sc1 pairs at 6.06 Å (0.2 μB on only half of the Sc)", "energy_meV_per_magnetic_atom": -1.0}, {"order": "parallel spins (0.2 μB on only 1/3 of the Sc)", "energy_meV_per_magnetic_atom": 0}, {"order": "spins opposed in none of the Sc1–Sc4 pairs at 3.36 Å, all of the Sc4–Sc4 pairs at 4.01 Å, all of the Sc1–Sc4 pairs at 5.52 Å and all of the Sc1–Sc1 pairs at 6.06 Å (0.2 μB on only 1/3 of the Sc)", "energy_meV_per_magnetic_atom": 0.0}]}, "structure": {"cell": {"a": 3.613, "b": 11.558, "c": 18.695}, "sites": [["Sc", "4c", 0, 0.0636, 0.25], ["Sc", "8f", 0, 0.1436, 0.0137], ["Sc", "8f", 0, 0.2539, 0.6447], ["Sc", "8f", 0, 0.4812, 0.1076], ["Te", "4c", 0, 0.3526, 0.25]], "relaxed_in": "r²SCAN", "starting_structure": "a guess, made by putting other elements into another crystal's structure, and relaxing or resizing it with learned potentials"}, "ground_state": {"method": "r²SCAN", "program": "dft", "energy_above_hull_meV_per_atom": 22}, "notes_on_the_results": {"notes": ["By their coarse meshes of k-points, the list's energies can be several meV off.", "The magnetic order is undecided, since the lowest states are too close to rank with confidence. One of them has a net moment of 0.4 μB per formula unit, and the values are for another. Spins are parallel out to 3.61 Å, and opposed in all of the Sc4–Sc4 pairs at 4.05 Å and in none at 5.32 Å. The spins form (011) layers 2.1 to 2.8 Å apart, two up and two down. DFT often gives a metal weak moments that the real one lacks, so this one's may not be real.", "This is the lowest state found from 12 collinear starts. The list's distances and energies, per magnetic atom, are from rougher runs with fewer k-points, on the structure relaxed from parallel spins. With the two compared states relaxed and with the full k-points, this state lies 3.5 meV per magnetic atom below parallel spins. The list leaves out further states, from +0.7 up. The atoms that count as magnetic here are 2/7 of the Sc."]}}